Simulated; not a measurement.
{"reaction": "Ru(tmm)(CO)2 + NH3 → RuH(NH2)(tmm)(CO)2", "what": "Oxidative addition in the gas: the metal inserts into the N–H bond of NH3.", "abbreviations": {"tmm": "trimethylenemethane, C4H6"}, "about": "One reaction of two uncharged molecules in the gas. The first is a precursor for atomic layer or chemical vapour deposition, a fragment of one or the product of its earlier exchanges, and the other a co-reactant, etchant, by-product or radical that it may meet. Such reactions run where doses overlap, and are only analogues of those on a surface. The reaction was listed by rule, so the same pair may react faster in another way, and its molecules may never have been made. Each is taken as a monomer, though some, such as BH3 and many of Al's, dimerise. Formulas show which atoms are joined, and no multiple bonds.", "method": {"program": "PySCF 2.15.1, in Gaussian basis sets with density fitting. Elements beyond Kr have scalar-relativistic core potentials, and lighter ones no relativity.", "search": "The learned potential OrbMol-v2 searched each molecule's shapes, conformers and spins. It sought the path from random guesses with the bonds half made, and by drawing the free molecules together, and followed each saddle down on both sides. Isomers of one complex are taken to interconvert freely.", "structures": "The lowest few forms of each molecule and the lowest path's saddles were relaxed in ωB97X-D3(BJ), in def2-TZVP with def2-SVP on C and H. So were that path's intermediates, and the reactants' complex and the deepest one where the potential binds them by over 34 kJ/mol, in one whole spin. That functional also gave the harmonic vibrations (by finite differences), the dipoles, the Mayer bond orders and the Hirshfeld charges, whose free atoms are spherical, spin-restricted Hartree–Fock ones.", "energies": "Single points on those structures in def2-TZVPD, with no counterpoise correction. ωB97M-V is the main method, and each molecule has the spin that is lowest in it. Open shells are unrestricted, and so is a singlet saddle, pair's complex or molecule with a partly filled d shell, where ωB97X-D3(BJ) finds that lower. Those states were tested for stability only in that functional, from which the others start. The d⁰ molecules of Cr, Ru and Os were tested too, unless a doubt says otherwise, but are taken as open shells only where all four functionals prefer that by 8 kJ/mol or more, since exact exchange favours it. Other singlet molecules are restricted and untested. r²SCAN has no exact exchange, and usually puts barriers too low. Spin–orbit coupling is left out, but for the levels of free O, OH and halogen atoms, which are from separate first-order PBE0 runs in our DFT code.", "CCSD(T)": "On restricted Hartree–Fock orbitals with a frozen core, in def2-TZVPP, plus MP2's change on going to def2-QZVPP. It isn't extrapolated to a complete basis. Transition metals' outer s and p shells, and the d shells of Ga to Br and In to I, are correlated in these valence bases with no counterpoise correction, which overbinds their saddles and complexes (by up to 26 kJ/mol, or 39%, in a few tests in MP2).", "thermal_terms": "Ideal gases at 1 bar, of rigid rotors with unscaled harmonic vibrations, each in one conformer. The entropy of modes under about 100 cm⁻¹ is damped by Grimme's formula. All the methods share these terms.", "rates": "Transition-state theory from the free reactants over each saddle, with Eckart's tunnelling. That is in series with their meeting, as hard spheres 5 Å across, and with the products' parting, by detailed balance with such a meeting (or for a single product, with its falling apart at kT/h). They're forward rates, in the limit of high pressure, with any complex in a steady state. An error of 10 kJ/mol changes one eightfold at 300 °C. The shared entropies' error can be tenfold too, and isn't in the spread."}, "known_errors": ["Against measurements on small molecules, ωB97M-V missed three of our five marks. Its reaction enthalpies are off by 7 kJ/mol on average (8%) in 27 cases with no transition metal, which passed, and by 20 (24%) in 14 with one, which missed. Its 16 rates of abstraction are off threefold on average, which passed. Its 12 other rates are off twentyfold, and their changes between like cases by 106%, which missed. The worst are its only two of transition metals: Ti(NMe2)4 with NH3 is ten million times too slow, for no known reason, and Fe(CO)4 with H2, which changes spin, 20,000 times too fast. Its 20 activation energies are off by 7 kJ/mol (42%), which missed. In that order CCSD(T), which lacks that Ti case, is off by 6%, 16%, elevenfold, eightfold and 21%. Four more cases have no calculated rate. Nearly all the rates are of silanes and germanes, and none is of Mo, W, Ru, Rh or Ir, nor of an exchange between centres, a silylation, an addition to an oxo or a transfer of O.", "In 47 random cases with a rate, most of them small, a separate search from other random starts gave one over ten times higher in 1 (2%), by 300,000 times, and over ten times lower in 2.", "DFT refines only the potential's lowest saddle for a stage, unless that fails. "], "molecules": {"Ru(tmm)(CO)2": {"spin": "singlet", "charges_e": ["Ru +0.34"], "dipole_D": 1.52, "symmetry_number": 1}, "NH3": {"spin": "singlet", "reacting_bonds": ["N–H 1.01 Å, order 1.00"], "charges_e": ["N -0.33"], "dipole_D": 1.7, "symmetry_number": 3}, "RuH(NH2)(tmm)(CO)2": {"spin": "singlet", "reacting_bonds": ["Ru–N 2.11 Å, order 0.82", "Ru–H 1.61 Å, order 0.67"], "charges_e": ["Ru +0.38"], "dipole_D": 1.53, "symmetry_number": 1}}, "the_parted_bond_in_the_product": "N–H 2.27 Å, order 0.08", "reaction_enthalpy_at_298_K_kJ_mol": {"ωB97M-V": 93.5, "PW6B95-D3(BJ)": 100.1, "PBE0-D3(BJ)": 87.5, "r²SCAN-D4": 70.6, "CCSD(T)": 77.2, "range": "29.5 kJ/mol, 34% of their mean size", "signs": "agree"}, "of_which_zero_point_kJ_mol": 0.0, "reaction_entropy_at_298_K_J_mol_K": -146.1, "ωB97M-V_reaction_free_energy_at_1_bar_kJ_mol": {"100 °C": 148.1, "200 °C": 162.7, "300 °C": 176.9, "400 °C": 191.0}, "paths": [{"whole_spin": "singlet", "tries": 320, "path": "The lowest found. A lower one may exist.", "stages": [{"saddle_between": "the reactants' complex and the product, by descents on the potential, whose saddle is like this one", "imaginary_mode_cm-1": "547i", "enthalpy_over_the_free_reactants_at_298_K_kJ_mol": {"ωB97M-V": 94.7, "PW6B95-D3(BJ)": 101.5, "PBE0-D3(BJ)": 88.8, "r²SCAN-D4": 72.5, "CCSD(T)": 78.5, "range": "29.0 kJ/mol, 33% of their mean size", "signs": "agree"}, "of_which_zero_point_kJ_mol": -3.1, "entropy_at_298_K_J_mol_K": -150.0, "parting": ["N–H 1.84 Å, order 0.22"], "forming": ["Ru–N 2.15 Å, order 0.71", "Ru–H 1.59 Å, order 0.62"], "other_bonds_between_the_two": ["C–H 1.92 Å, order 0.14"], "charge_on_the_first_reactants_atoms_e": 0.18, "structure_Å": "Ru 0.00 0.00 0.00; C -0.22 2.14 -0.56; H -1.10 2.54 -0.05; H 0.70 2.73 -0.49; C -0.37 1.22 -1.63; C -1.50 0.34 -1.56; H -2.44 0.74 -1.17; H -1.60 -0.44 -2.33; C 0.87 0.55 -1.94; H 0.86 -0.25 -2.69; H 1.81 1.12 -1.89; C 1.46 0.28 1.22; O 2.32 0.49 1.94; C 0.44 -1.79 -0.45; O 0.72 -2.85 -0.75; N -1.46 0.51 1.49; H -1.17 0.26 2.42; H -0.78 -1.08 0.86; H -2.33 0.01 1.34"}], "lowest_complexes_found": [{"what": "the reactants' complex", "enthalpy_over_the_free_reactants_at_298_K_kJ_mol": {"ωB97M-V": -119.2, "PW6B95-D3(BJ)": -110.1, "PBE0-D3(BJ)": -119.6, "r²SCAN-D4": -120.7, "range": "10.6 kJ/mol, 9% of their mean size", "signs": "agree"}, "entropy_at_298_K_J_mol_K": -146.4, "parting": ["N–H 1.01 Å, order 0.97"], "forming": ["Ru–N 2.21 Å, order 0.36", "Ru–H 2.72 Å, order 0.00"], "charge_on_the_first_reactants_atoms_e": -0.23}]}], "rates": {"°C": [100, 200, 300, 400], "log10_rate_constant_cm3_per_molecule_and_s": {"ωB97M-V": [-27.6, -24.7, -22.7, -21.2], "PW6B95-D3(BJ)": [-28.6, -25.4, -23.3, -21.7], "PBE0-D3(BJ)": [-26.8, -24.0, -22.1, -20.8], "r²SCAN-D4": [-24.5, -22.2, -20.6, -19.5], "CCSD(T)": [-25.4, -22.9, -21.2, -20.0], "range": [4.1, 3.2, 2.7, 2.2]}, "ωB97M-V_log10_chance_per_collision": [-18.4, -15.4, -13.5, -12.1], "ωB97M-V_limited_at_300_°C_by": "a saddle", "ωB97M-V_tunnelling_factor_at_the_highest_saddle": [1.1, 1.0, 1.0, 1.0]}, "doubts": ["A single product has to lose its energy in collisions, so at a reactor's low pressure the rate can be far lower, or the product may fall apart in another way.", "Some of these results are doubtful; see the notes after them."], "notes_on_the_results": {"doubts": ["In ωB97X-D3(BJ) RuH(NH2)(tmm)(CO)2 has a singlet form at least 231 kJ/mol lower, in which a new H–N bond has formed and a ligand has left the Ru, so it may not last.", "At 100 °C and 1 bar a complex's free energy in ωB97M-V is 64 kJ/mol under both the free reactants' and the products'. So once collisions have cooled it the pair can be held there, and the products may come far more slowly than this rate, which counts only free reactants."]}, "run_times": ["search over shapes, conformers and spins, with the learned potential OrbMol-v2, 3 runs (4 to 19 atoms): 12 to 198 s each on 4 vCPUs (AMD EPYC).", "ωB97X-D3(BJ) relaxations and vibrations, and single points in four functionals, in PySCF, 2 runs (15 to 19 atoms): 1,134 to 5,043 s each on 8 vCPUs (AMD EPYC).", "ωB97X-D3(BJ) relaxations and vibrations, and single points in four functionals, in PySCF (4 atoms): 16 s on 4 vCPUs (AMD EPYC).", "search for a reaction's path, with the learned potential OrbMol-v2, 3 runs (19 atoms): 637 to 1,457 s each on 16 vCPUs (AMD EPYC).", "ωB97X-D3(BJ) saddle search and vibrations, and single points in four functionals, in PySCF (19 atoms): 1,744 s on 8 vCPUs (AMD EPYC).", "ωB97X-D3(BJ) relaxation of a complex, its vibrations, and single points in four functionals, in PySCF (19 atoms): 1,682 s on 8 vCPUs (Intel Xeon).", "CCSD(T) in a triple-zeta basis, and MP2 in that and a quadruple-zeta one, in PySCF, 3 runs (15 to 19 atoms): 3,468 to 10,391 s each on 32 vCPUs (AMD EPYC, Intel Xeon).", "CCSD(T) in a triple-zeta basis, and MP2 in that and a quadruple-zeta one, in PySCF (4 atoms): 8 s on 4 vCPUs (AMD EPYC)."]}